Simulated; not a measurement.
{"property": "energy of slip along a plane", "host": "Ti2AlN", "host_structure": "MAX-phase", "slip": "slip by 1/3[2 -1 -1 0] on (0 1 -1 0)", "series": ["The slip by 1/3[2 -1 -1 0] on (0 1 -1 0) in MAX-phase crystals", "Slip in MAX-phase Ti2AlN"], "definition": "It's the generalised stacking-fault energy: the excess over the perfect crystal, for each unit of area, as the crystal above a plane slips on that below. Its highest value is the unstable fault energy, and isn't a dislocation's Peierls barrier. On the straight path the atoms and the cell relax only along the normal. Its second half mirrors its first. No atom relaxes along the vector, and the plane keeps its smallest cell, so a lower route may exist. This slip was chosen for its wide gap and short vector, and needn't be one that the crystal uses. Where the plane has unlike gaps between its layers of atoms, the curve is for one of them, which the structure shows.", "method": "r²SCAN, with plane waves and PAW, in a leaning periodic cell of 72 atoms with no vacuum, and one slip plane in its 23 Å. The learned potential PET-MAD mapped 121 shifts, up to 1.0 Å to either side of the straight path. It found no route over 4% lower, and r²SCAN's top fell by under 2% when it was shaken and freed sideways. The plane waves faded out smoothly about a cutoff of 510 eV, with Gaussian smearing of 0.2 eV, and energies are taken to zero width. It was relaxed on 11×3×1 k-points, and its energy is on 19×4×2. The DFT code's search for lower electronic states ran on each final structure, on the coarser mesh, and included magnetic ones. PBEsol, RPBE and LDA repeated the highest points as single points on r²SCAN's structures, at 480, 480 and 480 eV. The structures were scaled by 0.994 for PBEsol, 1.010 for RPBE and 0.986 for LDA, which brings the pure host to that functional's own volume. There is no spin–orbit coupling, and no vibration or temperature. Neighbours are listed out to 2.53 Å, or to 1.22 times the nearest one's distance if that is more.", "known_errors": "The energy of slip hasn't been checked against measurements. Cells half as long again moved six curves' tops by 0.3% on average. A search on a wider grid, with about four times the points, found no lower unbroken path for any of 20 curves drawn at random.", "geometry_r2SCAN": {"vector_in_the_printed_cells_ang": [-2.977, 0.0, 0.0], "its_length_ang": 2.977, "gap_between_the_atomic_planes_ang": 0.859}, "straight_path": {"highest_energy_mJ_per_m2": {"r2SCAN": 3090, "PBEsol": 3100, "RPBE": 2753, "LDA": 3205}, "agreement": "The methods agree on the sign. They span 452, or 15% of their mean size.", "its_share_of_the_vector": 0.5, "steepest_slope_r2SCAN_GPa": 33.08, "curve_r2SCAN": {"share_of_the_vector": [0.1, 0.2, 0.3, 0.4, 0.5], "energy_mJ_per_m2": [347, 1193, 2151, 2853, 3090], "restoring_stress_GPa": [22.01, 32.44, 29.52, 16.08, 0.0], "expansion_along_the_normal_ang": [0.02, 0.1, 0.2, 0.33, 0.39], "shortest_distance_across_the_plane_ang": ["Ti–N 2.12", "N–Ti 2.24", "Ti–N 2.42", "N–Ti 2.65", "Ti–Al 2.68"]}, "at_the_highest_point_r2SCAN": {"on_the_coarser_mesh_mJ_per_m2": 3094, "nearest_inequivalent_atoms": [{"element": "N", "height_ang": -1.38, "neighbours_ang": "2 Ti at 2.026, 2 Ti at 2.081, 1 Ti at 2.147", "bader_charge_e": -1.83}, {"element": "Al", "height_ang": -0.74, "neighbours_ang": "2 Ti at 2.684, 2 Ti at 2.702, 2 Al at 2.883, 2 Al at 2.977, 1 Al at 3.068", "bader_charge_e": -0.78}, {"element": "Ti", "height_ang": -0.65, "neighbours_ang": "2 N at 2.026", "bader_charge_e": 1.18}, {"element": "Ti", "height_ang": 0.74, "neighbours_ang": "2 N at 2.026", "bader_charge_e": 1.18}, {"element": "Al", "height_ang": 0.83, "neighbours_ang": "2 Ti at 2.684, 2 Ti at 2.702, 2 Al at 2.883, 2 Al at 2.977, 1 Al at 3.068", "bader_charge_e": -0.78}, {"element": "N", "height_ang": 1.47, "neighbours_ang": "2 Ti at 2.026, 2 Ti at 2.081, 1 Ti at 2.147", "bader_charge_e": -1.83}], "cell_ang": [[2.977, 0.0, 0.0], [0.0, 13.622, 0.0], [0.0, 0.0, 23.591]], "atoms_ang": ["Ti 0.000 7.976 0.434", "Ti 0.000 12.456 0.434", "Al 0.000 3.405 0.436", "N 1.488 0.000 1.291", "N 1.488 6.811 1.291", "Ti 0.000 1.165 2.151", "Ti 0.000 5.645 2.151", "Al 0.000 10.216 2.145", "Ti 1.488 7.976 3.013", "Ti 1.488 12.456 3.013", "Al 1.488 3.405 3.017", "N 0.000 0.000 3.872", "N 0.000 6.811 3.872", "Ti 1.488 1.165 4.723", "Ti 1.488 5.645 4.723", "Al 1.488 10.216 4.714", "Ti 0.000 7.976 5.594", "Ti 0.000 12.456 5.594", "Al 0.000 3.405 5.597", "N 1.488 0.000 6.464", "N 1.488 6.811 6.464", "Ti 0.000 1.165 7.284", "Ti 0.000 5.645 7.284", "Al 0.000 10.216 7.258", "Ti 1.488 7.976 8.216", "Ti 1.488 12.456 8.216", "Al 1.488 3.405 8.224", "N 0.000 0.000 9.087", "N 0.000 6.811 9.087", "Ti 1.488 1.165 9.815", "Ti 1.488 5.645 9.815", "Al 1.488 10.216 9.727", "Ti 1.488 7.976 11.205", "Ti 1.488 12.456 11.205", "Al 1.488 3.405 11.292", "N 0.000 0.000 11.933", "N 0.000 6.811 11.933", "Ti 1.488 1.165 12.804", "Ti 1.488 5.645 12.804", "Al 1.488 10.216 12.795", "Ti 0.000 7.976 13.736", "Ti 0.000 12.456 13.736", "Al 0.000 3.405 13.761", "N 1.488 0.000 14.556", "N 1.488 6.811 14.556", "Ti 0.000 1.165 15.425", "Ti 0.000 5.645 15.425", "Al 0.000 10.216 15.422", "Ti 1.488 7.976 16.296", "Ti 1.488 12.456 16.296", "Al 1.488 3.405 16.306", "N 0.000 0.000 17.148", "N 0.000 6.811 17.148", "Ti 1.488 1.165 18.006", "Ti 1.488 5.645 18.006", "Al 1.488 10.216 18.003", "Ti 0.000 7.976 18.869", "Ti 0.000 12.456 18.869", "Al 0.000 3.405 18.874", "N 1.488 0.000 19.728", "N 1.488 6.811 19.728", "Ti 0.000 1.165 20.586", "Ti 0.000 5.645 20.586", "Al 0.000 10.216 20.583", "Ti 1.488 7.976 21.445", "Ti 1.488 12.456 21.445", "Al 1.488 3.405 21.448", "N 0.000 0.000 22.305", "N 0.000 6.811 22.305", "Ti 1.488 1.165 23.165", "Ti 1.488 5.645 23.165", "Al 1.488 10.216 23.162"]}}, "perfect_crystal_r2SCAN": {"space_group": "P6_3/mmc (194)", "unstrained_cell_to_which_the_indices_refer": {"a_ang": 2.977, "b_ang": 2.977, "c_ang": 13.622, "alpha": 90.0, "beta": 90.0, "gamma": 120.0}, "bulk_modulus_at_fixed_shape_and_sites_GPa": 187, "atoms": [{"element": "Ti", "neighbours_ang": "3 N at 2.076", "bader_charge_e": 1.36}, {"element": "Al", "neighbours_ang": "6 Ti at 2.823, 6 Al at 2.977", "bader_charge_e": -0.84}, {"element": "N", "neighbours_ang": "6 Ti at 2.076", "bader_charge_e": -1.88}]}, "run_times": ["r²SCAN relaxation of the perfect crystal, in the DFT code (8 atoms): 70 s on 8 vCPUs (AMD EPYC).", "a search of paths of slip on the learned potential PET-MAD (40 atoms): 42 s on 16 vCPUs (AMD EPYC).", "r²SCAN single points of the perfect crystal, in the DFT code (72 atoms): 731 s on 8 vCPUs (AMD EPYC).", "r²SCAN relaxations and single points along a slip, in the DFT code, 6 runs (72 atoms): 280 to 610 s each on 16 vCPUs (AMD EPYC).", "PBEsol search for the perfect crystal's volume, in the DFT code (8 atoms): 21 s on 8 vCPUs (AMD EPYC).", "PBEsol single points on r²SCAN's structures, in the DFT code, 2 runs (72 atoms): 86 to 177 s each on 16 vCPUs (AMD EPYC).", "RPBE search for the perfect crystal's volume, in the DFT code (8 atoms): 30 s on 8 vCPUs (AMD EPYC).", "RPBE single points on r²SCAN's structures, in the DFT code, 2 runs (72 atoms): 100 to 215 s each on 16 vCPUs (AMD EPYC).", "LDA search for the perfect crystal's volume, in the DFT code (8 atoms): 20 s on 8 vCPUs (AMD EPYC).", "LDA single points on r²SCAN's structures, in the DFT code, 2 runs (72 atoms): 83 to 188 s each on 16 vCPUs (AMD EPYC)."]}